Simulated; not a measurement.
{"title": "Diffusion of Pd through hexagonal NbN, as an interstitial", "series": ["Guests in hexagonal NbN, between the sites", "Pd in conducting nitrides, between the sites"], "method": "Plane-wave PAW DFT in our DFT code, in a neutral periodic cell of the ideal crystal, of fixed size, at 0 K, with no zero-point energy or spin–orbit coupling. The learned potential PET-OMat-S 1.0 proposed starting structures, and gives none of the values. r²SCAN relaxed them with quicker settings: a 2×2×2 k-mesh, a smearing of 0.2 eV, coarser grids, larger cores for a host's late metals, and plane waves that fade out around 390 eV. r²SCAN's energies are single points at those structures, on a 6×6×6 mesh (interpolated from a coarser one) with that cutoff at 510 eV and a search for lower electronic and magnetic states, and are extrapolated from a smearing of 0.1 eV to none. PBEsol, RPBE and optB86b-vdW gave single points on the coarse mesh, with spin only where r²SCAN has moments and with those structures stretched to each one's own lattice, and take r²SCAN's correction for the mesh.", "search": "The potential found 10 forms and tried 107 paths between them. r²SCAN then made 26 relaxations, screened the saddles that could matter by single points, and made 33 climbing-image elastic bands, from bent starts. No saddle's vibrations were calculated. The search lets the guest push out a host atom that stays near, but adds no other defect to the ideal crystal. This is diffusion through the perfect lattice, while in a real film grain boundaries are often much faster.", "definitions": "The migration barrier is the highest saddle of the lowest path found on which the guest can travel without end, over the defect's lowest form. The highest saddle over the guest's own element is the solution energy plus the barrier. The guest comes from face-centred cubic Pd. A relaxation volume is by how much the defect would swell the crystal at a fixed shape (which the bulk modulus also assumes), and directions are on the conventional cell's three axes.", "known_errors": "Interstitials' barriers in compounds haven't been checked against measurements. In tests, a final mesh 1.6 times as dense moved 9 barriers by 0.01 eV on average (0.4% of their size, and 0.03 eV at most), and 21 vacancies' formation energies by 0.03 eV on average (1.4% of their size, and 0.13 eV at most). Cells of twice the size moved 14 barriers by 0.09 eV on average (3.0% of their size, and 0.39 eV at most), and 12 vacancies' formation energies by 0.07 eV on average (2.3% of their size, and 0.29 eV at most). VASP in our DFT code's place moved 7 barriers by 0.01 eV on average (0.3% of their size, and 0.02 eV at most), and 4 vacancies' formation energies by 0.01 eV on average (0.3% of their size, and 0.02 eV at most). The search can miss a lower path or form. Of 53 routes that a test searched again, twice as hard and with other potentials, 4 ended with a saddle or a resting form over 0.1 eV lower, and 2 with one that much higher, by up to 23% of the barrier. ", "host": {"name": "hexagonal NbN", "structure": "WC type", "space_group": "P-6m2 (187)", "r²SCAN lattice constants, Å": [2.953, 2.953, 2.876], "r²SCAN bulk modulus, GPa": 332, "supercell": "128 sites, at least 11.5 Å from their images", "formation energy, eV per atom": {"r²SCAN": -1.33, "PBEsol": -1.33, "RPBE": -0.95, "optB86b-vdW": -1.34}, "r²SCAN mean Bader charges, e": {"Nb": 1.59, "N": -1.59}, "r²SCAN chemical potentials, in eV from the pure elements'": {"Nb-rich": {"Nb": 0.0, "N": -2.66}, "N-rich": {"Nb": -2.66, "N": 0.0}}}, "values": {"migration barrier, eV": {"r²SCAN": 2.12, "PBEsol": 1.97, "RPBE": 1.72, "optB86b-vdW": 1.98}, "solution energy, eV": {"r²SCAN": 11.18, "PBEsol": 11.09, "RPBE": 10.69, "optB86b-vdW": 11.0}, "highest saddle over the guest's own element, eV": {"r²SCAN": 13.29, "PBEsol": 13.07, "RPBE": 12.41, "optB86b-vdW": 12.97}, "directions": "That barrier is for travel within the (0 0 1) plane or any equivalent.", "migration barrier in all three dimensions (an upper bound), eV": {"r²SCAN": 2.62, "PBEsol": 2.54, "RPBE": 2.38, "optB86b-vdW": 2.5}, "agreement": "r²SCAN, PBEsol, RPBE and optB86b-vdW put the migration barrier from 1.72 to 2.12 eV, a spread of 19% of r²SCAN's value."}, "rates": {"about": "Each is log₁₀ of a rate in s⁻¹, as ν exp(−E/kT) with that functional's energy. ν is 4 THz, the frequency in a sine-shaped well of the limiting hop's r²SCAN height, length and mass. That leaves out the entropy and the number of equivalent hops, which can add two or more decades, and an error of 0.1 eV is 0.75 decades at 400 °C.", "one interstitial's passages over the highest saddle": {"100 °C": {"r²SCAN": -16.0, "PBEsol": -14.0, "RPBE": -10.7, "optB86b-vdW": -14.1}, "400 °C": {"r²SCAN": -3.2, "PBEsol": -2.2, "RPBE": -0.3, "optB86b-vdW": -2.2}, "800 °C": {"r²SCAN": 2.7, "PBEsol": 3.3, "RPBE": 4.5, "optB86b-vdW": 3.3}}}, "the lowest form, in r²SCAN": {"form": "The guest lies off the sites, 1.62 Å from the nearest.", "guest's nearest atoms' distances, Å": {"N": [1.96, 1.96, 2.07], "Nb": [2.35, 2.35, 2.47, 2.47, 2.47, 2.47]}, "guest's Bader charge, e": -0.48, "guest's Bader volume, Å³": 12.5, "guest's moment, μB": 0.0, "relaxation volume, Å³": 23.2, "atoms around the guest (x y z from it, Å)": "N 1.43 1.34 0.00; N -0.43 -1.91 0.00; N -1.80 1.03 0.00; Nb 1.49 -0.87 -1.59; Nb 1.49 -0.87 1.59; Nb -0.15 1.96 -1.50; Nb -0.15 1.96 1.50; Nb -1.77 -0.85 -1.50; Nb -1.77 -0.85 1.50; N 2.81 -1.63 0.00; N 1.35 0.95 -2.90; N 1.35 0.95 2.90; N -0.15 -1.65 -2.90; N -0.15 -1.65 2.90; N -1.64 0.94 -2.88; N -1.64 0.94 2.88"}, "the highest saddle, in r²SCAN": {"on a hop in which": "the guest moves 1.75 Å, an atom of Nb moves 1.51 Å and an atom of Nb moves 1.09 Å", "guest's nearest atoms' distances, Å": {"N": [1.93, 2.0], "Nb": [2.3, 2.35]}, "guest's Bader charge, e": -0.25, "guest's Bader volume, Å³": 13.6, "guest's moment, μB": 0.0, "relaxation volume, Å³": 27.9, "atoms around the guest (x y z from it, Å)": "N -0.76 1.71 -0.47; N 1.03 -1.62 -0.54; Nb -0.84 -0.70 -2.03; Nb -0.88 -0.65 2.08; Nb 0.77 2.19 0.98; Nb 2.32 -0.57 0.96; N 2.30 1.23 -0.49; N -2.35 -1.49 -0.65; N -0.72 1.43 2.43; Nb 0.75 2.07 -1.91; N 0.98 -1.51 2.38; Nb 2.25 -0.55 -1.92; Nb -2.20 2.09 0.97; Nb 0.78 -3.11 0.95; N 2.26 1.20 2.39"}, "path": {"about": "Energies here are r²SCAN's with the quicker settings, over form A, which is the lowest with the final ones. These hops can be repeated without end, and each round advances the guest by 2.95 Å along [0 1 0] on average.", "forms": {"A": {"energy, eV": 0.0, "form": "The guest lies off the sites, 1.62 Å from the nearest."}, "B": {"energy, eV": 0.75, "form": "The guest is on a site of Nb, 0.58 Å from its centre. Empty or shared site: Nb (3.5 Å from the guest). An atom of Nb (2.2 Å from the guest) lies off the sites, 2.01 Å from an atom of N. An atom of Nb (4.5 Å from the guest) lies off the sites, 1.92 Å from an atom of N."}}, "hops": [{"from": "A", "to": "B", "in which": "the guest moves 1.75 Å, an atom of Nb moves 1.51 Å and an atom of Nb moves 1.09 Å", "top, eV": 2.15}, {"from": "B", "to": "A", "in which": "the guest moves 1.75 Å, an atom of Nb moves 1.51 Å and an atom of Nb moves 1.09 Å", "top, eV": 2.15}, {"from": "A", "to": "A", "in which": "an atom of N moves 0.58 Å", "top, eV": 0.05}]}, "run_times": ["r²SCAN relaxation of the perfect supercell, in our DFT code (128 atoms): 78 s on 16 vCPUs (AMD EPYC).", "r²SCAN single points at the full cutoff, on the fine mesh with a search for lower electronic states, and on the coarse mesh, in our DFT code (128 atoms): 542 s on 16 vCPUs (AMD EPYC).", "single points in PBEsol, RPBE, optB86b-vdW, in our DFT code (128 atoms): 111 s on 8 vCPUs (AMD EPYC).", "relaxations of a reference crystal or molecule in each functional, in our DFT code, 8 runs (1 to 2 atoms): 7 to 22 s each on 8 vCPUs (AMD EPYC, Intel Xeon).", "a search for forms and paths with the learned potential PET-OMat-S 1.0, which only proposes structures, 2 runs (129 atoms): 1,512 to 2,390 s each on 8 vCPUs (AMD EPYC).", "a stretch of the search for the lowest path, which is many r²SCAN relaxations and elastic bands, in our DFT code (129 atoms): 792 s on one H100.", "r²SCAN single points at the full cutoff, on the fine mesh with a search for lower electronic states, and on the coarse mesh, in our DFT code, 4 runs (129 atoms): 34 to 40 s each on one H100.", "single points in PBEsol, RPBE, optB86b-vdW, in our DFT code (129 atoms): 35 s on one H100."]}